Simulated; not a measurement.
{"material": "amorphous Si₅₉Al₂₉Y₇Ti₅ oxynitride with 28% N", "family": "silicate, aluminate and oxynitride glasses", "design": {"Al": 29, "Mg": 0, "Sr": 0, "La": 0, "Y": 7, "Sc": 0, "Ta": 0, "Ti": 5, "nitrogen": 28}, "nominal_atomic_percent": {"Si": 22.72, "Al": 11.17, "Y": 2.7, "Ti": 1.93, "O": 44.27, "N": 17.22}, "method": "One small cell of this glass, which a learned potential quenched from the melt. r²SCAN in the DFT code relaxed the atoms without spin, in a cell whose volume the potential had set, and HSE06 was run on the result. A gap lies between a cell's highest filled and lowest empty levels at Γ, so tail and defect states count. The formation energy is from the elements' crystals and O₂ and N₂ molecules, with no correction. The quench is many orders of magnitude faster than any real melt's, and the glass has no hydrogen or pores, so a deposited film may be denser or lighter. This composition may crystallise, unmix or lose nitrogen when it is really melted.", "check_against_measurements": "None of these values has been checked against measurements.", "atoms_in_the_cell": {"Al": 8, "N": 14, "O": 34, "Si": 18, "Ti": 2, "Y": 2}, "shows_crystalline_order": false, "formation_energy_ev_per_atom": -2.445, "r2scan_gap_ev": 1.967, "hse06_gap_ev": 3.15, "relaxation": {"converged": true, "steps": 11, "energy_change_ev": -0.177, "largest_force_left_ev_per_angstrom": 0.045}, "structure_from_the_learned_potential": {"cubic_cell_side_angstrom": 9.967, "positions_angstrom": {"Al": [[1.929, 1.876, 8.529], [1.191, 5.234, 2.459], [4.941, 7.545, 3.56], [5.783, 3.363, 0.033], [3.262, 3.091, 1.443], [3.565, 4.336, 4.228], [3.576, 0.783, 6.617], [2.083, 8.308, 1.685]], "N": [[1.582, 6.604, 1.196], [2.852, 9.036, 6.195], [4.569, 4.16, 6.178], [5.569, 1.487, 0.168], [0.214, 8.855, 7.639], [2.16, 4.496, 5.457], [8.746, 0.293, 5.649], [9.741, 4.751, 1.4], [7.515, 8.254, 7.243], [7.898, 0.895, 8.289], [7.578, 9.382, 0.679], [7.177, 5.712, 6.137], [2.831, 0.266, 8.411], [8.707, 7.385, 1.514]], "O": [[5.182, 1.427, 6.532], [8.36, 2.8, 2.786], [4.337, 4.232, 0.635], [8.898, 2.458, 0.224], [4.423, 5.934, 4.193], [5.648, 0.482, 3.621], [5.623, 9.316, 8.81], [0.973, 9.157, 4.198], [2.705, 4.758, 8.226], [9.616, 6.434, 9.098], [2.77, 2.394, 7.042], [3.27, 8.384, 3.387], [3.487, 8.765, 0.723], [6.476, 7.03, 9.646], [2.538, 4.118, 2.687], [7.076, 4.14, 0.867], [3.175, 0.857, 4.556], [6.005, 7.699, 5.022], [7.031, 3.084, 5.862], [0.354, 6.256, 6.596], [4.616, 2.968, 3.736], [3.585, 1.383, 2.047], [0.66, 9.326, 1.337], [0.33, 1.901, 8.036], [8.722, 7.709, 4.812], [8.495, 3.742, 7.852], [2.569, 2.229, 0.096], [5.876, 3.463, 8.266], [8.711, 9.728, 3.083], [0.742, 6.02, 3.93], [5.005, 6.937, 7.601], [9.376, 4.218, 5.412], [5.895, 7.51, 2.132], [2.047, 7.438, 8.309]], "Si": [[6.747, 0.421, 9.516], [9.827, 6.311, 0.756], [0.419, 7.159, 7.908], [7.069, 7.721, 1.057], [7.473, 7.377, 5.767], [5.64, 2.938, 6.788], [6.191, 7.878, 8.27], [8.631, 9.654, 7.234], [9.044, 9.097, 1.576], [2.525, 9.261, 4.592], [8.091, 4.276, 6.373], [1.98, 8.985, 7.645], [9.345, 9.194, 4.518], [8.505, 3.582, 1.387], [2.96, 4.026, 6.834], [0.679, 5.258, 5.33], [8.863, 2.314, 8.59], [4.352, 1.393, 3.484]], "Ti": [[3.884, 0.507, 0.16], [5.279, 5.947, 5.991]], "Y": [[3.487, 6.157, 9.629], [7.476, 1.533, 4.167]]}}, "structure_relaxed_by_dft": {"cubic_cell_side_angstrom": 9.967, "positions_angstrom": {"Al": [[1.905, 1.881, 8.523], [1.153, 5.238, 2.451], [4.957, 7.529, 3.551], [5.768, 3.348, 0.063], [3.198, 3.142, 1.425], [3.521, 4.367, 4.202], [3.593, 0.789, 6.664], [2.046, 8.325, 1.676]], "N": [[1.574, 6.607, 1.202], [2.854, 9.056, 6.215], [4.612, 4.196, 6.279], [5.523, 1.455, 0.124], [0.214, 8.861, 7.649], [2.181, 4.514, 5.489], [8.778, 0.28, 5.629], [9.723, 4.743, 1.377], [7.55, 8.214, 7.207], [7.889, 0.879, 8.273], [7.564, 9.387, 0.678], [7.188, 5.703, 6.102], [2.827, 0.282, 8.431], [8.712, 7.384, 1.505]], "O": [[5.198, 1.422, 6.503], [8.406, 2.775, 2.781], [4.31, 4.241, 0.618], [8.844, 2.443, 0.214], [4.418, 5.933, 4.203], [5.651, 0.556, 3.57], [5.665, 9.259, 8.78], [0.994, 9.089, 4.163], [2.675, 4.749, 8.262], [9.618, 6.433, 9.092], [2.801, 2.415, 7.075], [3.295, 8.37, 3.41], [3.471, 8.823, 0.765], [6.539, 6.988, 9.635], [2.502, 4.139, 2.69], [7.038, 4.117, 0.935], [3.161, 0.844, 4.534], [6.011, 7.684, 5.004], [7.055, 3.068, 5.882], [0.356, 6.272, 6.587], [4.58, 2.995, 3.85], [3.592, 1.483, 2.056], [0.651, 9.349, 1.285], [0.317, 1.926, 8.01], [8.722, 7.696, 4.749], [8.506, 3.76, 7.868], [2.522, 2.235, 0.104], [5.929, 3.402, 8.303], [8.732, 9.73, 3.067], [0.746, 6.0, 3.932], [5.023, 6.911, 7.612], [9.386, 4.219, 5.408], [5.891, 7.5, 2.116], [2.048, 7.445, 8.319]], "Si": [[6.725, 0.392, 9.493], [9.822, 6.307, 0.745], [0.421, 7.165, 7.91], [7.075, 7.717, 1.048], [7.482, 7.368, 5.712], [5.674, 2.923, 6.816], [6.241, 7.829, 8.258], [8.638, 9.651, 7.214], [9.042, 9.098, 1.553], [2.538, 9.249, 4.601], [8.109, 4.261, 6.382], [1.978, 8.997, 7.668], [9.364, 9.183, 4.491], [8.489, 3.568, 1.388], [2.977, 4.041, 6.864], [0.688, 5.263, 5.339], [8.847, 2.305, 8.58], [4.342, 1.441, 3.512]], "Ti": [[3.814, 0.582, 0.221], [5.294, 5.911, 5.986]], "Y": [[3.482, 6.151, 9.601], [7.488, 1.548, 4.16]]}}, "run_times": ["a learned potential's quench at 7 K/ps in LAMMPS, 4 melts to a run, 4 runs (397 to 400 atoms): 5,214 to 5,446 s each on 4 vCPUs (AMD EPYC).", "a learned potential's quench of 6 small cells in LAMMPS (78 atoms): 355 s on 4 vCPUs (AMD EPYC).", "r²SCAN relaxation, 6 runs (78 to 80 atoms): 28 to 63 s each on 16 vCPUs (Intel Xeon).", "r²SCAN single point, 6 runs (78 to 80 atoms): 9 to 13 s each on 16 vCPUs (Intel Xeon).", "HSE06 single point, 6 runs (78 to 80 atoms): 20 to 30 s each on 16 vCPUs (AMD EPYC, Intel Xeon)."]}